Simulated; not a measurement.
{"title": "K dissolved in Ti₂AlN", "series": ["Guests in Ti₂AlN, on the Al site", "Guests in Ti₂AlN, on the Ti site", "K in conducting nitrides, on a metal's site"], "method": "Plane-wave PAW DFT in our DFT code, in a neutral periodic cell of the ideal crystal, of fixed size, at 0 K, with no zero-point energy or spin–orbit coupling. The learned potential PET-OMat-S 1.0 proposed starting structures, and gives none of the values. r²SCAN relaxed them with quicker settings: a 2×2×2 k-mesh, a smearing of 0.2 eV, coarser grids, larger cores for a host's late metals, and plane waves that fade out around 390 eV. r²SCAN's energies are single points at those structures, on a 6×6×5 mesh (interpolated from a coarser one) with that cutoff at 510 eV and a search for lower electronic and magnetic states, and are extrapolated from a smearing of 0.1 eV to none. PBEsol, RPBE and optB86b-vdW gave single points on the coarse mesh, with spin only where r²SCAN has moments and with those structures stretched to each one's own lattice, and take r²SCAN's correction for the mesh.", "definitions": "A solution energy is that of putting one guest atom in the crystal, and is positive where that costs energy. The guest comes from body-centred cubic K. A removed host atom joins its own pure element (hexagonal close-packed Ti; face-centred cubic Al; N₂ gas), so energies for different sites aren't for one equilibrium. A relaxation volume is by how much the defect would swell the crystal at a fixed shape (which the bulk modulus also assumes), from the cell's pressure. The strain energy is roughly what that swelling would take off the solution energy, and hasn't been taken off.", "known_errors": "These solution energies haven't been checked against measurements. In tests, a final mesh 1.6 times as dense moved 9 solution energies by 0.03 eV on average (0.9% of their size, and 0.06 eV at most). Cells of twice the size moved 15 solution energies by 0.05 eV on average (1.4% of their size, and 0.19 eV at most). VASP in our DFT code's place moved 9 solution energies by 0.01 eV on average (0.3% of their size, and 0.03 eV at most).", "host": {"name": "Ti₂AlN", "structure": "layered MAX phase", "space_group": "P6_3/mmc (194)", "r²SCAN lattice constants, Å": [2.977, 2.977, 13.621], "r²SCAN bulk modulus, GPa": 167, "supercell": "128 sites, at least 11.91 Å from their images", "formation energy, eV per atom": {"r²SCAN": -1.3, "PBEsol": -1.29, "RPBE": -1.07, "optB86b-vdW": -1.28}, "r²SCAN mean Bader charges, e": {"Ti": 1.36, "Al": -0.84, "N": -1.88}}, "sites": {"on the Ti site": {"solution energy, eV": {"against pure Ti": {"r²SCAN": 6.0, "PBEsol": 6.03, "RPBE": 5.89, "optB86b-vdW": 5.73}}, "agreement": "r²SCAN, PBEsol, RPBE and optB86b-vdW put it from 5.73 to 6.03 eV, a spread of 5% of r²SCAN's value.", "in r²SCAN": {"guest's nearest atoms' distances, Å": {"N": [2.56, 2.56, 2.56], "Al": [2.84, 2.85, 2.85], "Ti": [3.1, 3.1, 3.1, 3.1, 3.1, 3.1]}, "guest's Bader charge, e": 0.55, "guest's Bader volume, Å³": 14.3, "guest's moment, μB": 0.0, "relaxation volume, Å³": 15.7, "those distances in the perfect crystal, Å": {"N": [2.08, 2.08, 2.08]}, "guest's distance from the site, Å": 0.64, "largest move of a host atom, Å": 0.58, "strain energy of the fixed cell, eV": 0.08, "atoms around the guest (x y z from it, Å)": "N 0.00 1.79 1.82; N -1.55 -0.90 1.82; N 1.55 -0.90 1.82; Al 0.00 -2.29 -1.69; Al 1.99 1.14 -1.68; Al -1.99 1.15 -1.69; Ti -3.02 -0.01 0.68; Ti -1.52 -2.61 0.68; Ti -1.50 2.62 0.68; Ti 1.50 2.62 0.69; Ti 3.02 -0.01 0.68; Ti 1.52 -2.61 0.68; Ti 1.46 0.84 2.92; Ti 0.00 -1.69 2.91; Ti -1.46 0.84 2.91"}}, "on the Al site": {"solution energy, eV": {"against pure Al": {"r²SCAN": 5.65, "PBEsol": 5.24, "RPBE": 5.51, "optB86b-vdW": 5.14}}, "agreement": "r²SCAN, PBEsol, RPBE and optB86b-vdW put it from 5.14 to 5.65 eV, a spread of 9% of r²SCAN's value.", "in r²SCAN": {"guest's nearest atoms' distances, Å": {"Ti": [2.89, 2.9, 2.91, 2.91, 2.91, 2.91], "Al": [3.09, 3.09, 3.1, 3.1, 3.1, 3.1]}, "guest's Bader charge, e": 0.37, "guest's Bader volume, Å³": 15.2, "guest's moment, μB": 0.0, "relaxation volume, Å³": 11.9, "those distances in the perfect crystal, Å": {"Ti": [2.82, 2.82, 2.82, 2.82, 2.82, 2.82], "Al": [2.98, 2.98, 2.98, 2.98, 2.98, 2.98]}, "guest's distance from the site, Å": 0.01, "largest move of a host atom, Å": 0.12, "strain energy of the fixed cell, eV": 0.04, "atoms around the guest (x y z from it, Å)": "Ti -1.52 -0.88 2.30; Ti -1.52 -0.88 -2.30; Ti 0.01 1.77 2.30; Ti 1.54 -0.88 2.30; Ti 1.54 -0.88 -2.30; Ti 0.01 1.77 -2.30; Al -3.09 -0.02 0.00; Al -1.56 -2.67 0.00; Al -1.52 2.70 0.00; Al 1.57 -2.67 0.00; Al 1.53 2.69 0.00; Al 3.10 -0.02 0.00"}}}, "run_times": ["r²SCAN relaxation of the perfect supercell, in our DFT code (128 atoms): 70 s on 16 vCPUs (AMD EPYC).", "r²SCAN single points at the full cutoff, on the fine mesh with a search for lower electronic states, and on the coarse mesh, in our DFT code (128 atoms): 373 s on 32 vCPUs (AMD EPYC).", "single points in PBEsol, RPBE, optB86b-vdW, in our DFT code (128 atoms): 147 s on 8 vCPUs (AMD EPYC).", "relaxations of a reference crystal or molecule in each functional, in our DFT code, 10 runs (1 to 8 atoms): 6 to 39 s each on 8 vCPUs (AMD EPYC, Intel Xeon).", "a search for single sites' forms with the learned potential PET-OMat-S 1.0, which only proposes structures, 2 runs (128 atoms): 55 to 60 s each on 4 vCPUs (AMD EPYC, Intel Xeon).", "r²SCAN relaxations of one site, in our DFT code, 2 runs (128 atoms): 116 to 137 s each on 8 vCPUs (AMD EPYC 9755).", "r²SCAN single points at the full cutoff, on the fine mesh with a search for lower electronic states, and on the coarse mesh, in our DFT code, 2 runs (128 atoms): 44 to 140 s each on one H100.", "single points in PBEsol, RPBE, optB86b-vdW, in our DFT code, 2 runs (128 atoms): 13 to 32 s each on one H100."]}